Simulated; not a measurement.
{"formula": "ZnSb2", "space_group": "P2_1/c", "property": "Seebeck coefficient against doping and temperature", "of": {"carriers": "holes"}, "method": {"name": "Boltzmann equation at a constant relaxation time, on HSE06's bands with spin–orbit coupling, as our own script fitted them to its levels and r²SCAN's", "program": "The DFT code and BoltzTraP2 26.3.1", "known_error": "In our tests on 16 doped crystals with gaps under 1 eV in r²SCAN, it missed 66 measured coefficients by 20 μV/K in the median, and nine in ten by under 70. Our checks add no k-points between the lines that a note describes, so a value can occasionally be off by several times what they show, above all where many bands cross near an edge, as in a supercell."}, "notes": ["Each mass is that of one parabolic band with as many holes and the same conductivity or Seebeck coefficient. Those are of the holes alone, and count the undoped crystal's own among them.", "While one sign of carrier conducts, the coefficient depends on how the relaxation time changes with energy, and not on its length. The second set of values has scattering in proportion to the density of states, which in doped crystals missed measurements by more, nearly always falling short, and sometimes had the wrong sign.", "The highest power factor is sought among the dopings of 10¹⁷ to 10²¹ per cm³ that give the coefficient the carriers' own sign, and leave the Fermi level within 0.5 eV of the gap.", "Doping only moves the Fermi level in the static crystal's bands, which is crude at 10²¹ per cm³. Phonon drag and polarons are left out, and whether the crystal can be so doped or so heated isn't calculated.", "The remaining notes are on the crystal's structure and ground state.", "Without spin–orbit coupling, a narrow gap in r²SCAN+rVV10 of a compound of Sb, Te, Hg or Tl can be too wide as well as too narrow."], "caution": "Some of these results are doubtful; see the notes after them.", "values": {"net_doping_per_cm3": [1e+18, 1e+19, 1e+20, 1e+21], "seebeck_coefficient_microvolt_per_K": {"300 K": [443, 248, 80, 17], "600 K": [522, 325, 141, 35], "900 K": [424, 373, 186, 55]}, "seebeck_coefficient_with_scattering_by_density_of_states_microvolt_per_K": {"300 K": [392, 205, 52, -31], "600 K": [477, 281, 98, -31], "900 K": [382, 322, 133, -19]}, "seebeck_coefficient_by_axis_microvolt_per_K": {"best conducting": {"300 K": [442, 247, 79, 16], "600 K": [521, 324, 139, 34], "900 K": [428, 371, 183, 54]}, "second": {"300 K": [441, 247, 80, 4], "600 K": [521, 324, 140, 15], "900 K": [447, 370, 182, 35]}, "third": {"300 K": [470, 281, 117, 57], "600 K": [581, 386, 202, 81], "900 K": [218, 445, 262, 105]}}, "conductivity_over_relaxation_time_1e18_per_ohm_m_s": {"300 K": [0.11, 1.1, 9.5, 43], "600 K": [0.096, 0.95, 8.5, 41], "900 K": [0.11, 0.81, 7.4, 38]}, "conductivity_over_relaxation_time_by_axis_1e18_per_ohm_m_s": {"best conducting": {"300 K": [0.26, 2.6, 22, 91], "600 K": [0.22, 2.2, 19, 89], "900 K": [0.24, 1.8, 17, 84]}, "second": {"300 K": [0.072, 0.71, 6.0, 26], "600 K": [0.061, 0.61, 5.4, 23], "900 K": [0.065, 0.51, 4.6, 21]}, "third": {"300 K": [0.0052, 0.052, 0.64, 11], "600 K": [0.0064, 0.064, 0.73, 10], "900 K": [0.012, 0.076, 0.81, 9.6]}}, "undoped_seebeck_coefficient_microvolt_per_K": {"600 K": 53, "900 K": 43}, "undoped_seebeck_coefficient_with_scattering_by_density_of_states_microvolt_per_K": {"600 K": -141, "900 K": 54}, "undoped_seebeck_coefficient_by_axis_microvolt_per_K": {"best conducting": {"600 K": 104, "900 K": 56}, "second": {"600 K": 106, "900 K": 126}, "third": {"600 K": -594, "900 K": -336}}, "undoped_conductivity_over_relaxation_time_1e18_per_ohm_m_s": {"600 K": 0.0024, "900 K": 0.064}, "undoped_conductivity_over_relaxation_time_by_axis_1e18_per_ohm_m_s": {"best conducting": {"600 K": 0.0051, "900 K": 0.14}, "second": {"600 K": 0.0015, "900 K": 0.037}, "third": {"600 K": 0.00052, "900 K": 0.013}}, "undoped_carriers_of_each_sign_per_cm3": {"600 K": 1.3e+16, "900 K": 4.3e+17}, "fermi_level_below_the_valence_band_top_eV": {"300 K": [-0.07, 0.0, 0.11, 0.41], "600 K": [-0.19, -0.07, 0.08, 0.39], "900 K": [-0.33, -0.16, 0.04, 0.37]}, "conductivity_mass_in_electron_masses": {"300 K": [0.25, 0.25, 0.3, 0.66], "600 K": [0.29, 0.3, 0.33, 0.69], "900 K": [0.35, 0.35, 0.38, 0.74]}, "seebeck_mass_in_electron_masses": {"300 K": [0.67, 0.67, 0.6, 0.56], "600 K": [0.63, 0.62, 0.6, 0.58], "900 K": [0.62, 0.62, 0.61, 0.62]}, "highest_power_factor_over_relaxation_time_1e10_W_per_m_K2_s": {"300 K": 8.2, "600 K": 17, "900 K": 26}, "doping_at_that_power_factor_per_cm3": {"300 K": 3e+19, "600 K": 7e+19, "900 K": 1e+20}, "seebeck_coefficient_at_that_power_factor_microvolt_per_K": {"300 K": 162, "600 K": 163, "900 K": 168}, "gap_of_these_bands_eV": 0.8}, "structure": {"cell": {"a": 10.102, "b": 8.443, "c": 8.788, "beta": 102.55}, "sites": [["Zn", "4e", 0.0888, 0.2488, 0.397], ["Zn", "4e", 0.3857, 0.5993, 0.7217], ["Sb", "4e", 0.0509, 0.7461, 0.3879], ["Sb", "4e", 0.241, 0.5065, 0.9247], ["Sb", "4e", 0.2441, 0.5024, 0.4458], ["Sb", "4e", 0.398, 0.5849, 0.2235]], "relaxed_in": "r²SCAN+rVV10", "starting_structure": "a guess, made by putting other elements into another crystal's structure, and relaxing or resizing it with learned potentials"}, "ground_state": {"method": "r²SCAN+rVV10", "program": "dft", "energy_above_hull_meV_per_atom": 0, "magnetic_order": "none"}, "notes_on_the_results": {"notes": ["The bands are r²SCAN's, corrected by a fit to HSE06's own levels at 34 k-points. Near the edges the fit misses a point that is left out of it by about 6 meV, on average.", "The bands have a gap of 0.80 eV, against a gap of 0.52 eV in r²SCAN with spin–orbit coupling. HSE06 was made self-consistent on a thin k-mesh, which can widen a narrow gap by about 0.05 eV.", "Within 0.3 eV of their top, the valence bands have maxima at Γ (one valley).", "The sums count the calculated bands' states within 1.2 eV of the band edges, with BoltzTraP2's limit on the Fermi function's argument (fd._FD_XMAX) set to 60. For the second set, our script finds the mean squared velocity at each energy in bins of 0.005 meV, on up to eight randomly shifted k-meshes.", "BoltzTraP2 interpolated the bands from 949 k-points that symmetry leaves distinct, and misses further points near the edges by about 1 meV. The crystal's lattice planes lie up to 9.9 Å apart, so each k-point near a band edge was put on a line of 16 across the zone, at right angles to those planes. As a check, the sums were repeated with lines of half as many, and with a Fourier series that is smoother from one line to the next, each time with other random shifts. That changes the given tables of Seebeck coefficients and conductivities by 4% or less, with a coefficient's size taken as at least 86 μV/K and at most 500.", "The undoped crystal's own electrons and holes change the coefficient by 10 μV/K or more up to 10¹⁸ per cm³ at 900 K, and the second set's often at heavier doping and lower temperature too. Those values hang on the gap, and on giving electrons and holes the same relaxation time.", "The undoped values hang on the gap, and the coefficient above all on the assumption that electrons and holes have the same relaxation time. At 600 K the two sets disagree even in its sign, so the bands alone don't settle it. At 600 K they hold only for a perfect crystal, since a real one's defects can outnumber so few carriers. At 300 K so few carriers cross the gap that they aren't given.", "The values without an axis are for grains of all orientations side by side. In so low a symmetry the axes are the conductivity's principal ones, which are found anew at each doping and temperature. It can conduct under 5% as well along the third as it does at best, so the coefficient there is of little use, and a few carriers of the other sign can set it."]}, "run_times": {"this_property": ["r²SCAN single point (24 atoms, 18 k-points): 25 s on 4 vCPUs (AMD EPYC).", "r²SCAN single point (24 atoms, 60 k-points): 13 s on 16 vCPUs (AMD EPYC).", "r²SCAN single point with band energies, 3 runs (24 atoms, 36 k-points): from 15 s (bands at 8 k-points) to 45 s (bands at 76 k-points) on 16 vCPUs (AMD EPYC), summing to 91 s.", "r²SCAN+SOC single point with band energies, 11 runs (24 atoms, 30 k-points): from 23 s (bands at 4 k-points) to 2.6 min (bands at 36 k-points) on 16 vCPUs, summing to 13 min.", "Gaussian-process model of a hybrid's correction to the bands, 3 runs: 1 to 2 s each on 4 vCPUs (AMD EPYC), summing to 5 s.", "HSE06+SOC single point with band energies, 5 runs (24 atoms, 6 k-points, bands at 6 k-points, light settings): 5.2 to 6.6 min each on 32 vCPUs (Intel Xeon), summing to 29 min.", "r²SCAN+SOC single point with band energies, 15 runs (24 atoms, 30 k-points): from 1.9 min to 6.0 min (both of those: bands at 46 k-points) on 16 vCPUs (Intel Xeon), summing to 59 min.", "BoltzTraP2, band interpolation and Boltzmann transport, 3 runs (24 atoms, 15 bands): from 19 s (949 irreducible k-points) to 28 s (562 irreducible k-points) on 4 vCPUs (AMD EPYC), summing to 72 s.", "BoltzTraP2, band interpolation and search for valleys (24 atoms, 15 bands, 255 irreducible k-points): 8 s on 4 vCPUs (AMD EPYC).", "Together these used 35 vCPU-hours."]}}